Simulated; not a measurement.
{"formula": "Lu2Ti2O7", "space_group": "P2_1", "property": "infrared spectrum", "method": {"name": "r²SCAN, from the harmonic vibrations at Γ and the Born charges", "program": "dft", "known_error": "In our tests of r²SCAN on 200 measured infrared and Raman lines of 41 crystals, half of the frequencies were within 1.6% and nine in ten within 7%, soft ones worst, but no intensity was compared with a measurement."}, "notes": ["By symmetry, the optical modes are 65A + 64B, seen in both Raman and infrared spectra.", "Only a few kinds of bond are examined in naming a mode's motion, so it may also stretch others.", "The lines are at their harmonic, transverse frequencies. Stability away from Γ wasn't calculated. Intensities are areas, averaged over directions and for a mole of the formula as it's written. A relative one has the largest as 100. Brackets give the direction of the field that is absorbed. Only the main shares of the kinetic energy are given.", "The remaining notes are on the crystal's structure and ground state.", "In a wide-gap oxide of Ti, V, Nb, Ta, Mo or W, the gap in r²SCAN is typically 0 to 15% below the measured edge of absorption, by our tests."], "structure": {"cell": {"a": 7.392, "b": 5.227, "c": 13.035, "beta": 98.32}, "sites": [["Lu", "2a", 0.14, 0, 0.0604], ["Lu", "2a", 0.2359, 0.582, 0.4285], ["Lu", "2a", 0.2862, 0.1123, 0.636], ["Lu", "2a", 0.3568, 0.5786, 0.8876], ["Ti", "2a", 0.0293, 0.5888, 0.6227], ["Ti", "2a", 0.0708, 0.0749, 0.821], ["Ti", "2a", 0.4087, 0.5637, 0.1715], ["Ti", "2a", 0.4681, 0.0887, 0.3721], ["O", "2a", 0.0032, 0.9277, 0.6781], ["O", "2a", 0.0645, 0.3115, 0.5257], ["O", "2a", 0.0718, 0.7919, 0.9088], ["O", "2a", 0.1311, 0.4041, 0.7338], ["O", "2a", 0.1455, 0.2918, 0.932], ["O", "2a", 0.171, 0.6936, 0.1805], ["O", "2a", 0.221, 0.9949, 0.3815], ["O", "2a", 0.2725, 0.7125, 0.5907], ["O", "2a", 0.3263, 0.9697, 0.8038], ["O", "2a", 0.3618, 0.2553, 0.1189], ["O", "2a", 0.4153, 0.7675, 0.0505], ["O", "2a", 0.4177, 0.4299, 0.3234], ["O", "2a", 0.4501, 0.3154, 0.5282], ["O", "2a", 0.4834, 0.4018, 0.7377]], "relaxed_in": "r²SCAN", "starting_structure": "a guess, made by putting other elements into another crystal's structure, and relaxing or resizing it with learned potentials"}, "values": {"infrared_active_lines": 129, "strongest_line_cm-1": 258, "its_intensity_km_per_mol": 1563, "total_intensity_km_per_mol": 14602, "highest_polar_longitudinal_frequency_cm-1": 854, "lines": [{"frequency_cm-1": 63, "symmetry": "A (∥ b)", "relative_intensity": 2, "raman_active": true, "kinetic_energy": "Lu 82%"}, {"frequency_cm-1": 69, "symmetry": "B (⊥ b)", "relative_intensity": 0, "raman_active": true, "kinetic_energy": "Lu 71%, Ti 16%"}, {"frequency_cm-1": 70, "symmetry": "A (∥ b)", "relative_intensity": 0, "raman_active": true, "kinetic_energy": "Lu 76%, Ti 17%"}, {"frequency_cm-1": 76, "symmetry": "B (⊥ b)", "relative_intensity": 0, "raman_active": true, "kinetic_energy": "Lu 78%"}, {"frequency_cm-1": 81, "symmetry": "B (⊥ b)", "relative_intensity": 4, "raman_active": true, "kinetic_energy": "Lu 90%"}, {"frequency_cm-1": 82, "symmetry": "A (∥ b)", "relative_intensity": 0, "raman_active": true, "kinetic_energy": "Lu 87%"}, {"frequency_cm-1": 99, "symmetry": "A (∥ b)", "relative_intensity": 0, "raman_active": true, "kinetic_energy": "Lu 92%"}, {"frequency_cm-1": 100, "symmetry": "A (∥ b)", "relative_intensity": 0, "raman_active": true, "kinetic_energy": "Lu 85%"}, {"frequency_cm-1": 100, "symmetry": "B (⊥ b)", "relative_intensity": 0, "raman_active": true, "kinetic_energy": "Lu 85%"}, {"frequency_cm-1": 112, "symmetry": "B (⊥ b)", "relative_intensity": 2, "raman_active": true, "kinetic_energy": "Lu 78%"}, {"frequency_cm-1": 113, "symmetry": "A (∥ b)", "relative_intensity": 0, "raman_active": true, "kinetic_energy": "Lu 86%"}, {"frequency_cm-1": 115, "symmetry": "A (∥ b)", "relative_intensity": 0, "raman_active": true, "kinetic_energy": "Lu 89%"}, {"frequency_cm-1": 118, "symmetry": "B (⊥ b)", "relative_intensity": 0, "raman_active": true, "kinetic_energy": "Lu 89%"}, {"frequency_cm-1": 119, "symmetry": "A (∥ b)", "relative_intensity": 1, "raman_active": true, "kinetic_energy": "Lu 91%"}, {"frequency_cm-1": 120, "symmetry": "B (⊥ b)", "relative_intensity": 2, "raman_active": true, "kinetic_energy": "Lu 87%"}, {"frequency_cm-1": 122, "symmetry": "A (∥ b)", "relative_intensity": 0, "raman_active": true, "kinetic_energy": "Lu 94%"}, {"frequency_cm-1": 125, "symmetry": "B (⊥ b)", "relative_intensity": 0, "raman_active": true, "kinetic_energy": "Lu 89%"}, {"frequency_cm-1": 130, "symmetry": "B (⊥ b)", "relative_intensity": 0, "raman_active": true, "kinetic_energy": "Lu 82%"}, {"frequency_cm-1": 132, "symmetry": "B (⊥ b)", "relative_intensity": 0, "raman_active": true, "kinetic_energy": "Lu 88%"}, {"frequency_cm-1": 137, "symmetry": "A (∥ b)", "relative_intensity": 0, "raman_active": true, "kinetic_energy": "Lu 90%"}, {"frequency_cm-1": 140, "symmetry": "A (∥ b)", "relative_intensity": 0, "raman_active": true, "kinetic_energy": "Lu 58%, Ti 26%, O 16%"}, {"frequency_cm-1": 162, "symmetry": "B (⊥ b)", "relative_intensity": 2, "raman_active": true, "kinetic_energy": "Ti 59%, Lu 26%"}, {"frequency_cm-1": 168, "symmetry": "A (∥ b)", "relative_intensity": 2, "raman_active": true, "kinetic_energy": "Ti 44%, O 34%, Lu 22%"}, {"frequency_cm-1": 170, "symmetry": "A (∥ b)", "relative_intensity": 0, "raman_active": true, "kinetic_energy": "Ti 54%, Lu 36%"}, {"frequency_cm-1": 174, "symmetry": "B (⊥ b)", "relative_intensity": 4, "raman_active": true, "kinetic_energy": "O 43%, Lu 30%, Ti 26%"}, {"frequency_cm-1": 175, "symmetry": "B (⊥ b)", "relative_intensity": 6, "raman_active": true, "kinetic_energy": "Ti 37%, Lu 36%, O 27%"}, {"frequency_cm-1": 182, "symmetry": "B (⊥ b)", "relative_intensity": 7, "raman_active": true, "kinetic_energy": "O 41%, Ti 32%, Lu 26%"}, {"frequency_cm-1": 183, "symmetry": "A (∥ b)", "relative_intensity": 18, "raman_active": true, "kinetic_energy": "Ti 45%, O 38%, Lu 17%"}, {"frequency_cm-1": 189, "symmetry": "A (∥ b)", "relative_intensity": 24, "raman_active": true, "kinetic_energy": "O 48%, Ti 27%, Lu 25%"}, {"frequency_cm-1": 197, "symmetry": "B (⊥ b)", "relative_intensity": 5, "raman_active": true, "kinetic_energy": "O 42%, Ti 39%, Lu 19%"}, {"frequency_cm-1": 200, "symmetry": "A (∥ b)", "relative_intensity": 7, "raman_active": true, "kinetic_energy": "Ti 55%, O 37%"}, {"frequency_cm-1": 209, "symmetry": "A (∥ b)", "relative_intensity": 1, "raman_active": true, "kinetic_energy": "Ti 47%, O 40%"}, {"frequency_cm-1": 212, "symmetry": "B (⊥ b)", "relative_intensity": 2, "raman_active": true, "kinetic_energy": "O 51%, Ti 32%, Lu 17%"}, {"frequency_cm-1": 216, "symmetry": "A (∥ b)", "relative_intensity": 5, "raman_active": true, "kinetic_energy": "Ti 49%, O 46%"}, {"frequency_cm-1": 218, "symmetry": "B (⊥ b)", "relative_intensity": 8, "raman_active": true, "kinetic_energy": "Ti 52%, O 42%"}, {"frequency_cm-1": 234, "symmetry": "A (∥ b)", "relative_intensity": 10, "raman_active": true, "kinetic_energy": "O 62%, Ti 25%"}, {"frequency_cm-1": 244, "symmetry": "A (∥ b)", "relative_intensity": 0, "raman_active": true, "kinetic_energy": "O 66%, Ti 27%"}, {"frequency_cm-1": 254, "symmetry": "B (⊥ b)", "relative_intensity": 10, "raman_active": true, "kinetic_energy": "O 71%, Ti 23%"}, {"frequency_cm-1": 258, "symmetry": "B (⊥ b)", "relative_intensity": 100, "raman_active": true, "kinetic_energy": "O 66%, Ti 30%"}, {"frequency_cm-1": 259, "symmetry": "A (∥ b)", "relative_intensity": 0, "raman_active": true, "kinetic_energy": "O 58%, Ti 34%"}, {"frequency_cm-1": 262, "symmetry": "B (⊥ b)", "relative_intensity": 51, "raman_active": true, "kinetic_energy": "O 73%, Ti 20%"}, {"frequency_cm-1": 264, "symmetry": "B (⊥ b)", "relative_intensity": 0, "raman_active": true, "kinetic_energy": "O 76%, Ti 20%"}, {"frequency_cm-1": 266, "symmetry": "A (∥ b)", "relative_intensity": 3, "raman_active": true, "kinetic_energy": "O 75%, Ti 22%"}, {"frequency_cm-1": 275, "symmetry": "A (∥ b)", "relative_intensity": 0, "raman_active": true, "kinetic_energy": "O 82%"}, {"frequency_cm-1": 280, "symmetry": "B (⊥ b)", "relative_intensity": 6, "raman_active": true, "kinetic_energy": "O 69%, Ti 27%"}, {"frequency_cm-1": 281, "symmetry": "A (∥ b)", "relative_intensity": 0, "raman_active": true, "kinetic_energy": "O 87%"}, {"frequency_cm-1": 282, "symmetry": "B (⊥ b)", "relative_intensity": 38, "raman_active": true, "kinetic_energy": "O 70%, Ti 26%"}, {"frequency_cm-1": 288, "symmetry": "A (∥ b)", "relative_intensity": 2, "raman_active": true, "kinetic_energy": "O 75%, Ti 23%"}, {"frequency_cm-1": 291, "symmetry": "B (⊥ b)", "relative_intensity": 12, "raman_active": true, "kinetic_energy": "O 67%, Ti 28%"}, {"frequency_cm-1": 297, "symmetry": "A (∥ b)", "relative_intensity": 0, "raman_active": true, "kinetic_energy": "O 89%"}, {"frequency_cm-1": 297, "symmetry": "B (⊥ b)", "relative_intensity": 10, "raman_active": true, "kinetic_energy": "O 74%, Ti 24%"}, {"frequency_cm-1": 307, "symmetry": "A (∥ b)", "relative_intensity": 2, "raman_active": true, "kinetic_energy": "O 89%"}, {"frequency_cm-1": 309, "symmetry": "A (∥ b)", "relative_intensity": 0, "raman_active": true, "kinetic_energy": "O 59%, Ti 37%"}, {"frequency_cm-1": 313, "symmetry": "B (⊥ b)", "relative_intensity": 10, "raman_active": true, "kinetic_energy": "O 70%, Ti 28%"}, {"frequency_cm-1": 321, "symmetry": "A (∥ b)", "relative_intensity": 1, "raman_active": true, "kinetic_energy": "O 73%, Ti 20%"}, {"frequency_cm-1": 321, "symmetry": "B (⊥ b)", "relative_intensity": 1, "raman_active": true, "kinetic_energy": "O 75%, Ti 23%"}, {"frequency_cm-1": 326, "symmetry": "A (∥ b)", "relative_intensity": 4, "raman_active": true, "kinetic_energy": "O 89%"}, {"frequency_cm-1": 327, "symmetry": "B (⊥ b)", "relative_intensity": 8, "raman_active": true, "kinetic_energy": "O 69%, Ti 26%"}, {"frequency_cm-1": 331, "symmetry": "A (∥ b)", "relative_intensity": 10, "raman_active": true, "kinetic_energy": "O 79%, Ti 20%"}, {"frequency_cm-1": 335, "symmetry": "A (∥ b)", "relative_intensity": 36, "raman_active": true, "kinetic_energy": "O 69%, Ti 29%"}, {"frequency_cm-1": 337, "symmetry": "B (⊥ b)", "relative_intensity": 0, "raman_active": true, "kinetic_energy": "O 80%, Ti 18%"}, {"frequency_cm-1": 344, "symmetry": "B (⊥ b)", "relative_intensity": 8, "raman_active": true, "kinetic_energy": "O 87%"}, {"frequency_cm-1": 344, "symmetry": "A (∥ b)", "relative_intensity": 0, "raman_active": true, "kinetic_energy": "O 85%"}, {"frequency_cm-1": 354, "symmetry": "B (⊥ b)", "relative_intensity": 1, "raman_active": true, "kinetic_energy": "O 78%, Ti 21%"}, {"frequency_cm-1": 359, "symmetry": "A (∥ b)", "relative_intensity": 9, "raman_active": true, "kinetic_energy": "O 90%"}, {"frequency_cm-1": 361, "symmetry": "B (⊥ b)", "relative_intensity": 1, "raman_active": true, "kinetic_energy": "O 69%, Ti 28%"}, {"frequency_cm-1": 362, "symmetry": "A (∥ b)", "relative_intensity": 7, "raman_active": true, "kinetic_energy": "O 87%"}, {"frequency_cm-1": 364, "symmetry": "A (∥ b)", "relative_intensity": 0, "raman_active": true, "kinetic_energy": "O 90%"}, {"frequency_cm-1": 367, "symmetry": "B (⊥ b)", "relative_intensity": 18, "raman_active": true, "kinetic_energy": "O 85%"}, {"frequency_cm-1": 369, "symmetry": "B (⊥ b)", "relative_intensity": 54, "raman_active": true, "kinetic_energy": "O 65%, Ti 35%"}, {"frequency_cm-1": 370, "symmetry": "A (∥ b)", "relative_intensity": 3, "raman_active": true, "kinetic_energy": "O 94%"}, {"frequency_cm-1": 376, "symmetry": "B (⊥ b)", "relative_intensity": 4, "raman_active": true, "kinetic_energy": "O 71%, Ti 27%"}, {"frequency_cm-1": 377, "symmetry": "A (∥ b)", "relative_intensity": 26, "raman_active": true, "kinetic_energy": "O 85%"}, {"frequency_cm-1": 380, "symmetry": "B (⊥ b)", "relative_intensity": 24, "raman_active": true, "kinetic_energy": "O 76%, Ti 23%"}, {"frequency_cm-1": 383, "symmetry": "B (⊥ b)", "relative_intensity": 3, "raman_active": true, "kinetic_energy": "O 85%"}, {"frequency_cm-1": 390, "symmetry": "A (∥ b)", "relative_intensity": 1, "raman_active": true, "kinetic_energy": "O 76%, Ti 22%"}, {"frequency_cm-1": 401, "symmetry": "B (⊥ b)", "relative_intensity": 33, "raman_active": true, "kinetic_energy": "O 88%"}, {"frequency_cm-1": 401, "symmetry": "A (∥ b)", "relative_intensity": 4, "raman_active": true, "kinetic_energy": "O 72%, Ti 28%"}, {"frequency_cm-1": 406, "symmetry": "A (∥ b)", "relative_intensity": 0, "raman_active": true, "kinetic_energy": "O 71%, Ti 28%"}, {"frequency_cm-1": 408, "symmetry": "B (⊥ b)", "relative_intensity": 18, "raman_active": true, "kinetic_energy": "O 82%, Ti 17%"}, {"frequency_cm-1": 421, "symmetry": "B (⊥ b)", "relative_intensity": 8, "raman_active": true, "kinetic_energy": "O 70%, Ti 28%"}, {"frequency_cm-1": 424, "symmetry": "A (∥ b)", "relative_intensity": 8, "raman_active": true, "kinetic_energy": "O 74%, Ti 25%"}, {"frequency_cm-1": 434, "symmetry": "A (∥ b)", "relative_intensity": 0, "raman_active": true, "kinetic_energy": "O 92%"}, {"frequency_cm-1": 436, "symmetry": "A (∥ b)", "relative_intensity": 25, "raman_active": true, "kinetic_energy": "O 52%, Ti 48%"}, {"frequency_cm-1": 439, "symmetry": "B (⊥ b)", "relative_intensity": 0, "raman_active": true, "kinetic_energy": "O 87%"}, {"frequency_cm-1": 444, "symmetry": "B (⊥ b)", "relative_intensity": 3, "raman_active": true, "kinetic_energy": "O 82%, Ti 17%"}, {"frequency_cm-1": 452, "symmetry": "B (⊥ b)", "relative_intensity": 4, "raman_active": true, "kinetic_energy": "O 92%"}, {"frequency_cm-1": 452, "symmetry": "A (∥ b)", "relative_intensity": 0, "raman_active": true, "kinetic_energy": "O 88%"}, {"frequency_cm-1": 464, "symmetry": "B (⊥ b)", "relative_intensity": 8, "raman_active": true, "kinetic_energy": "O 89%", "motion": "stretches Ti–O"}, {"frequency_cm-1": 464, "symmetry": "A (∥ b)", "relative_intensity": 3, "raman_active": true, "kinetic_energy": "O 87%"}, {"frequency_cm-1": 469, "symmetry": "B (⊥ b)", "relative_intensity": 2, "raman_active": true, "kinetic_energy": "O 80%, Ti 20%"}, {"frequency_cm-1": 473, "symmetry": "A (∥ b)", "relative_intensity": 19, "raman_active": true, "kinetic_energy": "O 81%, Ti 19%"}, {"frequency_cm-1": 479, "symmetry": "A (∥ b)", "relative_intensity": 7, "raman_active": true, "kinetic_energy": "O 90%", "motion": "stretches Ti–O"}, {"frequency_cm-1": 488, "symmetry": "B (⊥ b)", "relative_intensity": 2, "raman_active": true, "kinetic_energy": "O 92%"}, {"frequency_cm-1": 491, "symmetry": "B (⊥ b)", "relative_intensity": 0, "raman_active": true, "kinetic_energy": "O 93%", "motion": "stretches Ti–O"}, {"frequency_cm-1": 500, "symmetry": "A (∥ b)", "relative_intensity": 9, "raman_active": true, "kinetic_energy": "O 70%, Ti 29%"}, {"frequency_cm-1": 502, "symmetry": "B (⊥ b)", "relative_intensity": 3, "raman_active": true, "kinetic_energy": "O 87%", "motion": "stretches Ti–O"}, {"frequency_cm-1": 508, "symmetry": "A (∥ b)", "relative_intensity": 0, "raman_active": true, "kinetic_energy": "O 93%", "motion": "stretches Ti–O"}, {"frequency_cm-1": 518, "symmetry": "B (⊥ b)", "relative_intensity": 17, "raman_active": true, "kinetic_energy": "O 88%", "motion": "stretches Ti–O"}, {"frequency_cm-1": 521, "symmetry": "A (∥ b)", "relative_intensity": 0, "raman_active": true, "kinetic_energy": "O 90%"}, {"frequency_cm-1": 522, "symmetry": "B (⊥ b)", "relative_intensity": 1, "raman_active": true, "kinetic_energy": "O 82%, Ti 17%"}, {"frequency_cm-1": 535, "symmetry": "A (∥ b)", "relative_intensity": 0, "raman_active": true, "kinetic_energy": "O 90%", "motion": "stretches Ti–O"}, {"frequency_cm-1": 538, "symmetry": "B (⊥ b)", "relative_intensity": 12, "raman_active": true, "kinetic_energy": "O 94%"}, {"frequency_cm-1": 542, "symmetry": "A (∥ b)", "relative_intensity": 10, "raman_active": true, "kinetic_energy": "O 85%, Ti 15%", "motion": "stretches Ti–O"}, {"frequency_cm-1": 548, "symmetry": "B (⊥ b)", "relative_intensity": 18, "raman_active": true, "kinetic_energy": "O 96%", "motion": "stretches Ti–O"}, {"frequency_cm-1": 553, "symmetry": "A (∥ b)", "relative_intensity": 0, "raman_active": true, "kinetic_energy": "O 89%", "motion": "stretches Ti–O"}, {"frequency_cm-1": 555, "symmetry": "B (⊥ b)", "relative_intensity": 16, "raman_active": true, "kinetic_energy": "O 96%", "motion": "stretches Ti–O"}, {"frequency_cm-1": 558, "symmetry": "A (∥ b)", "relative_intensity": 26, "raman_active": true, "kinetic_energy": "O 93%", "motion": "stretches Ti–O"}, {"frequency_cm-1": 566, "symmetry": "A (∥ b)", "relative_intensity": 3, "raman_active": true, "kinetic_energy": "O 88%", "motion": "stretches Ti–O"}, {"frequency_cm-1": 574, "symmetry": "B (⊥ b)", "relative_intensity": 2, "raman_active": true, "kinetic_energy": "O 73%, Ti 26%", "motion": "stretches Ti–O"}, {"frequency_cm-1": 575, "symmetry": "A (∥ b)", "relative_intensity": 4, "raman_active": true, "kinetic_energy": "O 91%", "motion": "stretches Ti–O"}, {"frequency_cm-1": 584, "symmetry": "B (⊥ b)", "relative_intensity": 3, "raman_active": true, "kinetic_energy": "O 81%, Ti 18%"}, {"frequency_cm-1": 590, "symmetry": "A (∥ b)", "relative_intensity": 0, "raman_active": true, "kinetic_energy": "O 94%"}, {"frequency_cm-1": 599, "symmetry": "B (⊥ b)", "relative_intensity": 0, "raman_active": true, "kinetic_energy": "O 97%"}, {"frequency_cm-1": 605, "symmetry": "B (⊥ b)", "relative_intensity": 2, "raman_active": true, "kinetic_energy": "O 84%, Ti 16%", "motion": "stretches Ti–O"}, {"frequency_cm-1": 608, "symmetry": "A (∥ b)", "relative_intensity": 1, "raman_active": true, "kinetic_energy": "O 82%, Ti 17%", "motion": "stretches Ti–O"}, {"frequency_cm-1": 610, "symmetry": "B (⊥ b)", "relative_intensity": 6, "raman_active": true, "kinetic_energy": "O 79%, Ti 21%", "motion": "stretches Ti–O"}, {"frequency_cm-1": 618, "symmetry": "A (∥ b)", "relative_intensity": 0, "raman_active": true, "kinetic_energy": "O 82%, Ti 17%", "motion": "stretches Ti–O"}, {"frequency_cm-1": 628, "symmetry": "B (⊥ b)", "relative_intensity": 7, "raman_active": true, "kinetic_energy": "O 87%", "motion": "stretches Ti–O"}, {"frequency_cm-1": 649, "symmetry": "A (∥ b)", "relative_intensity": 3, "raman_active": true, "kinetic_energy": "O 85%", "motion": "stretches Ti–O"}, {"frequency_cm-1": 672, "symmetry": "B (⊥ b)", "relative_intensity": 3, "raman_active": true, "kinetic_energy": "O 83%, Ti 16%", "motion": "stretches Ti–O"}, {"frequency_cm-1": 727, "symmetry": "B (⊥ b)", "relative_intensity": 23, "raman_active": true, "kinetic_energy": "O 90%", "motion": "stretches Ti–O"}, {"frequency_cm-1": 759, "symmetry": "B (⊥ b)", "relative_intensity": 6, "raman_active": true, "kinetic_energy": "O 97%", "motion": "stretches Ti–O"}, {"frequency_cm-1": 760, "symmetry": "A (∥ b)", "relative_intensity": 0, "raman_active": true, "kinetic_energy": "O 96%", "motion": "stretches Ti–O"}, {"frequency_cm-1": 782, "symmetry": "A (∥ b)", "relative_intensity": 5, "raman_active": true, "kinetic_energy": "O 89%", "motion": "stretches Ti–O"}, {"frequency_cm-1": 785, "symmetry": "B (⊥ b)", "relative_intensity": 0, "raman_active": true, "kinetic_energy": "O 92%", "motion": "stretches Ti–O"}, {"frequency_cm-1": 790, "symmetry": "A (∥ b)", "relative_intensity": 0, "raman_active": true, "kinetic_energy": "O 84%, Ti 16%", "motion": "stretches Ti–O"}, {"frequency_cm-1": 818, "symmetry": "B (⊥ b)", "relative_intensity": 6, "raman_active": true, "kinetic_energy": "O 92%", "motion": "stretches Ti–O"}, {"frequency_cm-1": 821, "symmetry": "A (∥ b)", "relative_intensity": 12, "raman_active": true, "kinetic_energy": "O 90%", "motion": "stretches Ti–O"}]}, "ground_state": {"method": "r²SCAN", "program": "dft", "energy_above_hull_meV_per_atom": 0, "magnetic_order": "none"}, "notes_on_the_results": {"notes": ["The Born charges, as means over directions and each element's atoms, are 3.82 for Lu, 5.44 for Ti and −2.65 for O. A line's dipole needn't follow from the mean Born charges, since their principal values run from 2.87 to 4.44 for Lu, from 4.27 to 6.33 for Ti and from −5.24 to −1.11 for O."]}, "run_times": {"this_property": ["r²SCAN DFPT Γ-point phonons, permittivity and Born charges with their ground state (44 atoms, 18 k-points, further k-points of its own for the field's response): 3.2 min on 16 vCPUs (AMD EPYC)."]}}